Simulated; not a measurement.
{"step": "H2O* + O* → 2 OH*", "face": "IrAl(110)", "method": "r²SCAN+rVV10 single points in two plane-wave PAW programs, our DFT code and VASP 6.6.1 (at 600 eV, mostly on its GW or hard potentials, with real-space projectors and from a rough start in RPBE), on a saddle and the minima on its two sides, as rev-vdW-DF2 made them from a learned potential's path. They share the slab of 64 atoms, the k-mesh and the smearing. Both values are without spin, so that they can be compared. rev-vdW-DF2 found no moment at the saddle, though r²SCAN may have a lower, magnetic state. The minima needn't be the lowest states of the reactants and products, and a star marks what is adsorbed. This tests the programs, and says nothing of the functional's own error.", "bonded": {"before": "O to 1 Al; O to 1 Al and 2 Ir", "top": "O to 1 Al; O to 1 Al and 1 Ir", "after": "O to 1 Al; O to 1 Al and 1 Ir"}, "top_above_the_minimum_before_it_eV": {"our DFT code": 0.095, "VASP": 0.093, "difference": "0.002 eV, of values near zero"}, "top_above_the_minimum_after_it_eV": {"our DFT code": 0.215, "VASP": 0.213, "difference": "0.002 eV, 0.9% of their mean size"}, "run_times": ["r²SCAN+rVV10 single point on a slab in our DFT code, with a search for lower electronic states, 3 runs (68 atoms): 81 to 152 s each on 16 vCPUs (AMD EPYC, Intel Xeon)."]}